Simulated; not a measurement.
{"material": "P4/mmm NbRu(111) on Cmc2₁ HfGeTe₄(010)", "family": "metals on semiconductors and insulators", "design": {"substrate": "HfGeTe4", "film": "NbRu", "fit": 1}, "method": "One abrupt interface between two stoichiometric slabs in vacuum, at 0 K, with the film strained to the substrate. Indices are on the axes of each space group's standard setting. Each crystal was relaxed beforehand in r²SCAN+rVV10 in VASP. The learned potential PET-MAD ranked its faces and endings, and with D3 chose the arrangement, and but for magnetic metals and some other magnets set the film's thinning and inner displacements and each slab's far face, which DFT holds as they are. r²SCAN+rVV10 in our DFT code (PAW, 480 eV, dipole correction) relaxed up to 6 Å on each side of the interface, and the same atoms of each slab alone, for up to three pairs of endings. The values are those of the pair with the highest work of separation less the cost of its two cuts, which is the potential's less what the bare slabs gain in DFT. Band edges are those of the unstrained bulk crystals in HSE06, plus any spin–orbit shift from r²SCAN in VASP, lined up by the atoms' potentials in each slab's middle, and followed to the interface along any field there.", "check_against_measurements": {"summary": "The barriers were compared with published measurements on 249 pairs, whatever face was measured and with a pair's two barriers related by its measured gap, and were 0.45 eV off for electrons and 0.53 for holes (root mean square), with the largest misses on wide gaps. Their differences between two substrates under one metal beat predicting none, though for electrons only narrowly without the gaps of over 5 eV, but those between two metals on one substrate didn't: they were 0.44 eV off against 0.38, though 70% of those measured at 0.2 eV or more had the right sign. The works were compared with those of 62 pairs, mostly from liquid drops on ceramics or glass and then raised by 28% (the median by which the solid metals' calculated surface energies exceed their liquids' measured surface tensions), and were 0.76 J/m² too high on average, most of all on nitrides, SiC and diamond, and their differences were worse than predicting none (1.04 against 0.54 J/m²). The dipole is unchecked. Where two metals' barriers were calculated to differ by 0.65 eV or more, the measured difference was typically a third of that, so a ranking of metals is the calculation's, and may not hold in real contacts. The 25 electron barriers that were calculated at 0.6 eV or less, with 1.5 eV or more for holes, were 0.5 eV too low on average. About a fifth of the library was added after this comparison: most of its magnets, ordered alloys and semimetals, every crystal of over 24 atoms, and those with Pr, Nd or a noble gas. Eleven electron barriers with those metals, seven of them Cr's, were then 0.77 eV off, or 0.43 without Cr on BN, which was 2.2 eV too low. Three more were stopped unfinished.", "properties": {"electron barrier": {"bar": "missed, with an error in a change of substrate of 0.63 eV, against a bar of 0.40 and 1.31 for predicting no change", "least_change_taken_as_resolved": "0.65 eV"}, "hole barrier": {"bar": "missed, with an error in a change of substrate of 0.80 eV, against a bar of 0.40 and 1.71 for predicting no change", "least_change_taken_as_resolved": "0.8 eV"}}, "failed": {"a barrier's change between two metals on one substrate": "an error of 0.44 eV, against a bar of 0.40 and 0.38 for predicting no change", "work of separation": "an error in a change of 1.04 J/m², against a bar of 0.45 and 0.54 for predicting no change"}}, "known_limit": "Against measurements of liquid metals on crystals with a gap, this method's works of separation did worse than predicting no change. They are those of ideal, clean faces, and can be many times the measured ones, above all on diamond, SiC and nitrides. Our DFT code often warns that a k-mesh, which is shifted off Γ, lacks the crystal's symmetry. For 107 bulk crystals with that warning, the HSE06 gaps were within 0.1 eV of VASP's. Its effect on the slabs is untested.", "warnings": ["Spin–orbit coupling may close or invert HfGeTe₄'s gap, which these edges don't allow for, so they may be out by a few tenths of an eV.", "Nothing tests how far the two crystals would react in time, or whether this interface could be grown. Other faces, endings or oxygen contents can give very different values."], "caution": "Some of these results are doubtful; see the notes after them.", "substrate": {"formula": "HfGeTe4", "space_group": "Cmc2_1", "lattice_lengths_A": [3.98, 16.195, 11.036], "face": "(010)", "cells_in_the_ending": 1, "outer_planes_before_relaxing": "Te, Te at 1.3 Å, Te at 1.6 Å, Hf at 2.2 Å", "on_the_relaxed_bare_face": "each element's outermost atom lies at a depth of 0.0 Å for Te, 2.1 Å for Hf and 3.3 Å for Ge", "hse06_gap_eV": 0.65, "r2scan_rvv10_gap_without_spin_orbit_coupling_eV": 0.48, "spin_orbit_coupling_included": true, "bare_ionisation_energy_eV": 4.66, "bare_electron_affinity_eV": 4.01}, "film": {"formula": "NbRu", "space_group": "P4/mmm", "lattice_lengths_A": [3.039, 3.039, 3.399], "face": "(111)", "cells_in_the_ending": 1, "outer_planes_before_relaxing": "Ru, Nb at 0.9 Å, Ru at 1.8 Å, Nb at 2.7 Å", "on_the_relaxed_bare_face": "each element's outermost atom lies at a depth of 0.0 Å for Ru and 0.5 Å for Nb", "note": "The lattice lengths are the unstrained crystal's, and the bare levels the strained film's.", "bare_work_function_eV": 4.41}, "fit": "5 cells of NbRu(111) on 2 of HfGeTe₄(010), with [11-2] along [100], in 87.8 Å² and 142 atoms; the film is strained by +2.7% and −1.0% in the plane and −1.1% along its normal", "values": {"electron_barrier_eV": 0.31, "hole_barrier_eV": 0.35, "work_of_separation_J_per_m2": 2.22, "shortest_distance_across_A": 2.69, "interface_dipole_eV": 0.09}, "standard_errors": {}, "definitions": {"electron_barrier_eV": "The substrate's conduction edge less the Fermi level.", "hole_barrier_eV": "The Fermi level less the substrate's valence edge.", "work_of_separation_J_per_m2": "The energy to part the interface into two relaxed slabs, with the film still strained.", "shortest_distance_across_A": "The shortest distance between an atom of the substrate and one of the film.", "interface_dipole_eV": "How far joining raises the film's levels against the substrate's, from where a common vacuum level puts them."}, "search": ["the learned potential PET-MAD, with D3's dispersion, relaxed 32 placings of 2 pairs of endings, and has a work of separation of 2.15 J/m² for this one", "HfGeTe₄ ends, before relaxing and in one cell of its face, in Te, Te at 1.3 Å, Te at 1.6 Å, Hf at 2.2 Å", "NbRu ends, before relaxing and in one cell of its face, in Ru, Nb at 0.9 Å, Ru at 1.8 Å, Nb at 2.7 Å"], "other_endings": ["in the same DFT with NbRu ending in Nb, Ru at 0.9 Å, Nb at 1.8 Å, Ru at 2.7 Å, which ranks 0.41 J/m² behind: electron barrier 0.27 eV, hole barrier 0.38 eV, dipole −1.14 eV and work of separation 1.83 J/m², with a bare work function of 3.14 eV for NbRu and Ru–Te nearest across (its joined cell's furthest atom, of Te, moved 2.24 Å; less sure, for a rearranged joined cell and the start of a reaction or of mixing)"], "bonding": "shortest distance across 2.69 Å (Ru–Te, the film's atom first); contacts within 1.17 times their covalent radii and 0.7 Å of both atoms' shortest: Ru–Te 20.5 per nm² at 2.69–3.31 Å, Nb–Te 15.9 per nm² at 2.91–3.44 Å, Ru–Hf 2.3 per nm² at 3.10–3.30 Å, Nb–Hf 1.1 per nm² at 3.37 Å", "structure": {"cell_A": [[-7.961, 0.0, 0.0], [-3.98, -11.036, 0.0], [0.0, 0.0, 50.4]], "symbols": "Te Te Te Hf Te Ge Ge Te Hf Te Te Te Te Te Te Hf Te Ge Ge Te Hf Te Te Te Te Te Te Hf Te Ge Ge Te Hf Te Te Te Te Te Te Hf Te Ge Ge Te Hf Te Te Te Te Te Te Hf Te Ge Ge Te Hf Te Te Te Te Te Te Hf Te Ge Ge Te Hf Te Te Te Nb Ru Nb Ru Nb Ru Nb Ru Nb Ru Nb Ru Nb Ru Nb Ru Nb Ru Nb Ru Nb Ru Nb Ru Nb Ru Nb Ru Nb Ru Nb Ru Nb Ru Nb Ru Nb Ru Nb Ru Nb Ru Nb Ru Nb Ru Nb Ru Nb Ru Nb Ru Nb Ru Nb Ru Nb Ru Nb Ru Nb Ru Nb Ru Nb Ru Nb Ru Nb Ru", "substrate_atoms": 72, "positions_from_the_learned_potential_A": [[-3.98, -0.34, 7.4], [-3.98, -8.94, 8.64], [-5.98, -3.02, 8.98], [-5.97, -11.0, 9.52], [-5.97, -6.36, 10.65], [-3.98, -3.4, 10.75], [-5.97, -8.92, 11.42], [-3.98, -0.83, 11.53], [-7.96, -5.51, 12.65], [-7.96, -8.51, 13.17], [-5.97, -3.45, 13.48], [-5.97, -5.84, 14.81], [-5.97, -0.32, 15.43], [-5.97, -8.96, 16.77], [-3.98, -2.99, 17.07], [-3.98, -11.03, 17.6], [-7.96, -6.36, 18.75], [-5.97, -3.43, 18.82], [-3.98, -8.95, 19.52], [-5.97, -0.84, 19.6], [-5.97, -5.51, 20.75], [-5.97, -8.51, 21.27], [-7.96, -3.45, 21.58], [-3.98, -5.84, 22.91], [-3.98, -0.32, 23.53], [-3.98, -8.96, 24.86], [-5.97, -2.99, 25.17], [-5.97, -11.02, 25.68], [-5.97, -6.46, 27.2], [-3.98, -3.49, 26.95], [-6.78, -9.04, 27.68], [-4.01, -0.87, 27.64], [-8.07, -5.28, 28.72], [-5.79, -0.3, 30.65], [-5.83, -4.44, 30.45], [-6.33, -9.25, 30.5], [-7.96, -0.34, 7.4], [-7.96, -8.94, 8.64], [-2.0, -3.02, 8.98], [-9.95, -11.0, 9.52], [-9.95, -6.36, 10.65], [-7.96, -3.4, 10.75], [-9.95, -8.92, 11.42], [-7.96, -0.83, 11.53], [-3.98, -5.51, 12.65], [-3.98, -8.51, 13.17], [-1.99, -3.45, 13.48], [-9.95, -5.84, 14.81], [-1.99, -0.32, 15.43], [-9.95, -8.96, 16.77], [-7.96, -2.99, 17.07], [-7.96, -11.03, 17.6], [-3.98, -6.36, 18.75], [-1.99, -3.43, 18.82], [-7.96, -8.95, 19.52], [-1.99, -0.84, 19.6], [-1.99, -5.51, 20.75], [-9.95, -8.51, 21.27], [-3.98, -3.45, 21.58], [-7.96, -5.84, 22.91], [-7.96, -0.32, 23.53], [-7.96, -8.96, 24.86], [-1.99, -2.99, 25.17], [-9.97, -11.03, 25.64], [-9.82, -6.35, 26.72], [-7.95, -3.23, 26.93], [-9.35, -8.94, 27.48], [-7.98, -0.71, 27.7], [-3.68, -5.65, 28.9], [-3.57, -8.55, 29.12], [-2.06, -3.26, 29.85], [-9.49, -6.77, 30.7], [-10.95, -9.09, 43.0], [-8.28, -9.1, 42.2], [-5.63, -0.26, 41.59], [-2.96, -0.27, 40.53], [-8.3, -9.09, 39.62], [-5.63, -0.27, 38.8], [-3.05, -0.26, 37.81], [-8.45, -9.09, 36.91], [-5.83, -0.28, 36.13], [-3.18, -0.28, 35.07], [-8.51, -9.1, 34.34], [-5.84, -0.18, 33.5], [-3.18, -0.3, 32.33], [-8.62, -9.1, 31.89], [-6.97, -6.89, 43.0], [-4.3, -6.89, 42.2], [-5.63, -9.09, 41.59], [-10.92, -9.1, 40.53], [-4.32, -6.89, 39.62], [-5.63, -9.09, 38.8], [-11.01, -9.09, 37.81], [-4.47, -6.89, 36.91], [-5.79, -9.08, 36.1], [-11.2, -9.1, 35.09], [-4.45, -6.88, 34.12], [-5.89, -9.07, 33.46], [-3.32, -9.02, 32.08], [-4.88, -6.91, 31.57], [-2.99, -4.68, 43.0], [-8.28, -4.68, 42.2], [-9.61, -6.89, 41.59], [-6.94, -6.89, 40.53], [-8.3, -4.68, 39.62], [-9.61, -6.89, 38.8], [-7.03, -6.89, 37.81], [-8.45, -4.68, 36.91], [-9.8, -6.87, 36.12], [-7.11, -6.85, 35.08], [-8.54, -4.68, 34.2], [-9.8, -6.98, 33.59], [-7.19, -6.84, 32.37], [-8.3, -4.42, 31.65], [-6.97, -2.47, 43.0], [-4.3, -2.47, 42.2], [-5.63, -4.68, 41.59], [-2.96, -4.68, 40.53], [-4.32, -2.47, 39.62], [-5.63, -4.68, 38.8], [-3.05, -4.68, 37.81], [-4.47, -2.47, 36.91], [-5.81, -4.68, 36.07], [-3.2, -4.69, 35.04], [-4.48, -2.48, 34.23], [-5.81, -4.68, 33.41], [-3.15, -4.78, 32.11], [-4.5, -2.49, 31.79], [-2.99, -0.26, 43.0], [-0.32, -0.27, 42.2], [-1.65, -2.47, 41.59], [-6.94, -2.47, 40.53], [-0.34, -0.26, 39.62], [-1.65, -2.47, 38.8], [-7.03, -2.47, 37.81], [-0.49, -0.26, 36.91], [-1.82, -2.48, 36.07], [-7.17, -2.49, 35.04], [-0.54, -0.24, 34.21], [-1.87, -2.49, 33.38], [-7.13, -2.34, 32.34], [-0.56, -0.16, 31.77]], "relaxed_positions_A": [[-3.98, -0.34, 7.4], [-3.98, -8.94, 8.64], [-5.98, -3.02, 8.98], [-5.97, -11.0, 9.52], [-5.97, -6.36, 10.65], [-3.98, -3.4, 10.75], [-5.97, -8.92, 11.42], [-3.98, -0.83, 11.53], [-7.96, -5.51, 12.65], [-7.96, -8.51, 13.17], [-5.97, -3.45, 13.48], [-5.97, -5.84, 14.81], [-5.97, -0.32, 15.43], [-5.97, -8.96, 16.77], [-3.98, -2.99, 17.07], [-3.98, -11.03, 17.6], [-7.96, -6.36, 18.75], [-5.97, -3.43, 18.82], [-3.98, -8.95, 19.52], [-5.97, -0.84, 19.6], [-5.97, -5.51, 20.75], [-5.97, -8.51, 21.27], [-7.96, -3.45, 21.58], [-3.98, -5.84, 22.91], [-3.98, -0.32, 23.53], [-3.98, -8.96, 24.86], [-5.97, -2.99, 25.17], [-5.99, -11.01, 25.69], [-5.97, -6.46, 27.25], [-3.99, -3.5, 26.96], [-6.74, -9.06, 27.76], [-3.98, -0.86, 27.65], [-8.09, -5.29, 28.77], [-5.91, -0.44, 30.69], [-5.88, -4.66, 30.63], [-6.33, -9.31, 30.62], [-7.96, -0.34, 7.4], [-7.96, -8.94, 8.64], [-2.0, -3.02, 8.98], [-9.95, -11.0, 9.52], [-9.95, -6.36, 10.65], [-7.96, -3.4, 10.75], [-9.95, -8.92, 11.42], [-7.96, -0.83, 11.53], [-3.98, -5.51, 12.65], [-3.98, -8.51, 13.17], [-1.99, -3.45, 13.48], [-9.95, -5.84, 14.81], [-1.99, -0.32, 15.43], [-9.95, -8.96, 16.77], [-7.96, -2.99, 17.07], [-7.96, -11.03, 17.6], [-3.98, -6.36, 18.75], [-1.99, -3.43, 18.82], [-7.96, -8.95, 19.52], [-1.99, -0.84, 19.6], [-1.99, -5.51, 20.75], [-9.95, -8.51, 21.27], [-3.98, -3.45, 21.58], [-7.96, -5.84, 22.91], [-7.96, -0.32, 23.53], [-7.96, -8.96, 24.86], [-1.99, -2.99, 25.17], [-9.94, -11.0, 25.66], [-9.83, -6.37, 26.78], [-7.96, -3.23, 26.93], [-9.38, -8.97, 27.57], [-7.98, -0.7, 27.67], [-3.65, -5.68, 28.98], [-3.59, -8.56, 29.24], [-2.04, -3.33, 29.91], [-9.37, -6.91, 30.63], [-10.66, -9.21, 43.08], [-7.99, -9.21, 42.28], [-5.34, -0.38, 41.67], [-2.68, -0.38, 40.61], [-8.01, -9.21, 39.7], [-5.35, -0.38, 38.88], [-2.76, -0.38, 37.89], [-8.16, -9.21, 36.99], [-5.71, -0.34, 36.13], [-3.26, -0.37, 35.06], [-8.63, -9.09, 34.47], [-5.93, -0.28, 33.51], [-3.26, -0.41, 32.44], [-8.67, -9.23, 31.93], [-6.68, -7.0, 43.08], [-4.01, -7.0, 42.28], [-5.34, -9.21, 41.67], [-10.64, -9.21, 40.61], [-4.03, -7.0, 39.7], [-5.35, -9.21, 38.88], [-10.72, -9.21, 37.89], [-4.18, -7.0, 36.99], [-5.69, -9.29, 36.13], [-11.27, -9.21, 35.03], [-4.5, -7.01, 34.27], [-5.95, -9.2, 33.5], [-3.39, -9.25, 32.2], [-4.91, -7.01, 31.71], [-2.7, -4.79, 43.08], [-7.99, -4.8, 42.28], [-9.32, -7.0, 41.67], [-6.66, -7.0, 40.61], [-8.01, -4.79, 39.7], [-9.33, -7.0, 38.88], [-6.74, -7.0, 37.89], [-8.16, -4.79, 36.99], [-9.65, -6.96, 36.03], [-6.91, -6.98, 35.3], [-8.62, -4.9, 34.42], [-10.14, -7.05, 33.28], [-7.27, -6.98, 32.64], [-8.42, -4.6, 31.78], [-6.68, -2.59, 43.08], [-4.01, -2.59, 42.28], [-5.34, -4.79, 41.67], [-2.68, -4.8, 40.61], [-4.03, -2.59, 39.7], [-5.35, -4.79, 38.88], [-2.76, -4.79, 37.89], [-4.18, -2.59, 36.99], [-5.68, -4.72, 36.12], [-3.31, -4.8, 35.0], [-4.55, -2.57, 34.35], [-5.9, -4.8, 33.48], [-3.22, -4.86, 32.22], [-4.6, -2.58, 31.87], [-2.7, -0.38, 43.08], [-0.03, -0.38, 42.28], [-1.36, -2.59, 41.67], [-6.66, -2.59, 40.61], [-0.05, -0.38, 39.7], [-1.37, -2.59, 38.88], [-6.74, -2.59, 37.89], [-0.2, -0.38, 36.99], [-1.74, -2.65, 36.06], [-7.23, -2.6, 35.07], [-0.61, -0.4, 34.36], [-1.94, -2.64, 33.39], [-7.22, -2.51, 32.47], [-0.65, -0.34, 31.86]], "largest_force_eV_per_A": 0.076}, "notes_on_the_results": {"warnings": ["The joined cell has rearranged, moving an atom of Te in HfGeTe₄ by 3.8 Å, and another search could end elsewhere.", "The crystals have begun to react or mix, and the values include that. These atoms have lost at least half of their shortest bonds to their own crystal, and are bonded to the other: 1 Te of HfGeTe₄ (from Ge to Ru) and 1 Te of HfGeTe₄ (from Hf to Ru)."]}, "run_times": ["structure search with the learned potential PET-MAD and D3 (142 atoms): 290 s on 16 vCPUs (Intel Xeon).", "r²SCAN+rVV10 potentials and edges of a bulk crystal in our DFT code (12 atoms): 13 s on 16 vCPUs (Intel Xeon).", "HSE06 band edges of a bulk crystal in our DFT code (12 atoms): 47 s on 16 vCPUs (Intel Xeon).", "r²SCAN+rVV10 relaxation of a slab in our DFT code, 6 runs (70 to 142 atoms): 140 to 3,297 s each on 16 vCPUs (AMD EPYC, Intel Xeon).", "r²SCAN+rVV10 single point of a slab in our DFT code, 2 runs (142 atoms): 281 to 450 s each on 60 vCPUs (AMD EPYC, Intel Xeon).", "r²SCAN+rVV10 single point of a slab in our DFT code, 3 runs (70 to 72 atoms): 121 to 177 s each on 16 vCPUs (Intel Xeon)."]}